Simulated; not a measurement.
{"formula": "Cs2Au2GeS4", "space_group": "Fddd", "property": "orbital make-up of the electronic states", "method": {"name": "r²SCAN+rVV10, with Löwdin's projections of the states", "program": "our DFT code", "known_error": "In our tests on 61 crystals, our DFT code and VASP agreed within 0.05 eV on a centre and 1 point on a share nine times in ten, but another choice of orbitals often changes a share by 10 to 60% of itself, and typically moves a centre by 0.1 eV, or by 0.3 for an early metal's d and 0.7 for a metal's p."}, "notes": ["Our DFT code projects the states on free atoms' orbitals, made orthogonal by Löwdin's method, and our own script averages over energy, so counts and shares are approximate.", "A shell's centre is the mean energy of the middle 80% of its filled states, over all its element's atoms, and its marks are the means around their 10% and 90% points. Its count includes its share of the bonds, so a formally empty shell has one too.", "Energies are from the valence-band top, and states are counted down to −12 eV, or −17 for Cs 5p, Ge 4s, Ge 4p and S 3p. A shell may have gaps between its marks, so its centre is a mean and needn't be a level. Weight in a distant band can pull a mark far out, and the centre too.", "The shares of the highest filled and the lowest empty state are means over any states that are degenerate with them. Those within 0.3 eV can differ, since a flatter band nearby can outweigh that state.", "The rest of the states lies in shells that aren't named, such as most elements' outer s, or in no orbital, as between the atoms. Most metals' empty p shells aren't projected on, so their neighbours' counts and shares take in part of that weight.", "The empty d shell of Cs isn't projected on, so the other atoms' shares take in part of that weight.", "These states are calculated without spin–orbit coupling, which would split Au 5d and Cs 5p.", "The remaining notes are on the crystal's structure and ground state.", "The gap in r²SCAN+rVV10 is typically 20 to 30% too narrow, by our tests.", "With spin–orbit coupling a gap in r²SCAN+rVV10 is usually too narrow, so it needn't be nearer the real one than the gap without."], "structure": {"origin_choice": 2, "cell": {"a": 6.183, "b": 13.854, "c": 24.059}, "sites": [["Cs", "16g", 0.125, 0.125, 0.3068], ["Au", "16g", 0.125, 0.125, 0.5625], ["Ge", "8a", 0.125, 0.125, 0.125], ["S", "32h", 0.0723, 0.2782, 0.4303]], "relaxed_in": "r²SCAN+rVV10", "starting_structure": "a guess, made by putting other elements into another crystal's structure, and relaxing or resizing it with learned potentials"}, "values": {"filled_shells": {"Cs 5p": {"electrons_per_atom": 6.0, "centre_eV": -7.56, "lower_mark_eV": -7.7, "upper_mark_eV": -7.1}, "Au 5d": {"electrons_per_atom": 9.6, "centre_eV": -2.63, "lower_mark_eV": -4.3, "upper_mark_eV": -0.9}, "Ge 4s": {"electrons_per_atom": 1.2, "centre_eV": -9.57, "lower_mark_eV": -13.9, "upper_mark_eV": -5.4}, "Ge 4p": {"electrons_per_atom": 2.2, "centre_eV": null, "lower_mark_eV": null, "upper_mark_eV": -1.8}, "S 3p": {"electrons_per_atom": 4.8, "centre_eV": -2.15, "lower_mark_eV": -5.4, "upper_mark_eV": -0.3}}, "shares_within_0.3_eV_of_the_valence_band_top_percent": {"S 3p": 66, "Au 5d": 24, "Ge 4p": 1, "the rest": 10}, "shares_within_0.3_eV_of_the_conduction_band_bottom_percent": {"S 3p": 40, "Ge 4s": 22, "Au 5d": 4, "Ge 4p": 1, "the rest": 34}, "shares_of_the_highest_filled_state_percent": {"S 3p": 49, "Au 5d": 34, "the rest": 17}, "shares_of_the_lowest_empty_state_percent": {"S 3p": 36, "Ge 4s": 21, "Au 5d": 5, "the rest": 39}}, "ground_state": {"method": "r²SCAN+rVV10", "program": "our DFT code", "energy_above_hull_meV_per_atom": 0, "magnetic_order": "none"}, "notes_on_the_results": {"notes": ["Part of Ge 4p lies far down, among the s bands, which pull its lower mark down to −12.5 eV, and can pull its centre too, which comes out at −6.01 eV, so neither is given as a value.", "The highest energy at which Cs 5p holds most of the states is −7.25 eV, with no empty range between that and the next filled states."]}, "run_times": {"this_property": ["Our DFT code, r²SCAN+rVV10 single point with density of states (18 atoms, 5×5×5 k-mesh, 10×10×10 k-mesh for the density of states): 2.1 min on 16 vCPUs (Intel Xeon)."]}}